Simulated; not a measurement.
{"material": "P3₁21 Te(10-10) on P4₂/mbc PdSe(100)", "family": "junctions of semiconductors and insulators", "design": {"substrate": "PdSe", "film": "Te", "fit": 1}, "method": "One abrupt interface between two stoichiometric slabs in vacuum, at 0 K, with the film strained to the substrate. Indices are on the axes of each space group's standard setting. Each crystal was relaxed beforehand in r²SCAN+rVV10 in VASP. The learned potential PET-MAD ranked its faces and endings, and with D3 chose the arrangement, and but for magnetic metals and some other magnets set the film's thinning and inner displacements and each slab's far face, which DFT holds as they are. r²SCAN+rVV10 in our DFT code (PAW, 480 eV, dipole correction) relaxed up to 6 Å on each side of the interface, and the same atoms of each slab alone, for up to three pairs of endings. The values are those of the pair with the highest work of separation less the cost of its two cuts, which is the potential's less what the bare slabs gain in DFT. Band edges are those of the unstrained bulk crystals in HSE06, plus any spin–orbit shift from r²SCAN in VASP, lined up by the atoms' potentials in each slab's middle, and followed to the interface along any field there.", "check_against_measurements": {"summary": "The valence offsets were compared with published measurements on 103 pairs, whatever face was measured, and the conduction offsets on 40, many of them derived from measured gaps. They were 0.91 and 0.93 eV off (root mean square). Half of the valence offsets were within 0.38 eV, but 19 missed by over 1 eV, and the worst by 3.9 eV. Sorted afterwards, those with a face that is said to be made neutral by a partly filled plane, or with a warning of a field, did no better than predicting no change, and those with a gap of over 6 eV were about 1.2 eV off. The work and the dipole are unchecked. About a fifth of the library was added after this comparison: most of its magnets, ordered alloys and semimetals, every crystal of over 24 atoms, and those with Pr, Nd or a noble gas.", "properties": {"valence offset": {"bar": "missed, with a mean error in a change of 0.92 eV, against a bar of 0.35 and 1.76 for predicting no change", "least_change_taken_as_resolved": "0.95 eV"}, "conduction offset": {"bar": "missed, with a mean error in a change of 0.70 eV, against a bar of 0.35 and 1.42 for predicting no change", "least_change_taken_as_resolved": "0.95 eV"}}}, "warnings": ["Only those faces of PdSe that have small cells were tried, so it may have one of lower energy.", "Nothing tests how far the two crystals would react in time, or whether this interface could be grown. Other faces, endings or oxygen contents can give very different values."], "caution": "Some of these results are doubtful; see the notes after them.", "substrate": {"formula": "PdSe", "space_group": "P4_2/mbc", "lattice_lengths_A": [11.649, 11.649, 7.026], "face": "(100)", "cells_in_the_ending": 1, "outer_planes_before_relaxing": "Pd, Pd₂Se₄ at 0.7 Å, Pd₂ at 1.1 Å, Se₂ at 1.5 Å", "on_the_relaxed_bare_face": "each element's outermost atom lies at a depth of 0.0 Å for Se and 0.2 Å for Pd", "hse06_gap_eV": 0.91, "r2scan_rvv10_gap_without_spin_orbit_coupling_eV": 0.36, "spin_orbit_coupling_included": true, "bare_ionisation_energy_eV": 6.13, "bare_electron_affinity_eV": 5.22}, "film": {"formula": "Te", "space_group": "P3_121", "lattice_lengths_A": [4.467, 4.467, 5.95], "face": "(10-10)", "cells_in_the_ending": 1, "outer_planes_before_relaxing": "Te, Te at 1.0 Å, Te at 2.1 Å", "note": "The lattice lengths are the unstrained crystal's, and the bare levels the strained film's.", "hse06_gap_eV": 0.41, "r2scan_rvv10_gap_without_spin_orbit_coupling_eV": 0.34, "spin_orbit_coupling_included": true, "bare_ionisation_energy_eV": 4.7, "bare_electron_affinity_eV": 4.29}, "fit": "6 cells of Te(10-10) on 2 of PdSe(100), with [0001] along [010], in 163.7 Å² and 300 atoms; the film is strained by +4.9% and −2.1% in the plane and +0.1% along its normal", "values": {"valence_offset_eV": 0.62, "conduction_offset_eV": 0.12, "work_of_separation_J_per_m2": 0.66, "shortest_distance_across_A": 2.59, "interface_dipole_eV": -0.81, "alignment": "between types I and II, as the two conduction edges are nearly level"}, "standard_errors": {}, "definitions": {"valence_offset_eV": "The film's valence edge less the substrate's.", "conduction_offset_eV": "The film's conduction edge less the substrate's.", "work_of_separation_J_per_m2": "The energy to part the interface into two relaxed slabs, with the film still strained.", "shortest_distance_across_A": "The shortest distance between an atom of the substrate and one of the film.", "interface_dipole_eV": "How far joining raises the film's levels against the substrate's, from where a common vacuum level puts them."}, "search": ["the learned potential PET-MAD, with D3's dispersion, relaxed 32 placings of 2 pairs of endings, and has a work of separation of 0.73 J/m² for this one", "PdSe ends, before relaxing and in one cell of its face, in Pd, Pd₂Se₄ at 0.7 Å, Pd₂ at 1.1 Å, Se₂ at 1.5 Å", "Te ends, before relaxing and in one cell of its face, in Te, Te at 1.0 Å, Te at 2.1 Å", "Te is chiral, and the search may have laid it in either hand"], "other_endings": ["in the same DFT with PdSe ending in Pd, Se₂ at 0.6 Å, Pd₂ at 1.1 Å, Pd₂Se₄ at 1.5 Å, which ranks 0.11 J/m² behind: valence offset +0.46 eV, conduction offset −0.04 eV, dipole −0.79 eV and work of separation 0.61 J/m², with a bare ionisation energy of 5.95 eV for PdSe and Te–Pd nearest across (its joined cell's furthest atom, of Te, moved 0.72 Å; less sure, for next to no gap in the joined cell)"], "bonding": "shortest distance across 2.59 Å (Te–Pd, the film's atom first); contacts within 1.17 times their covalent radii and 0.7 Å of both atoms' shortest: Te–Pd 4.9 per nm² at 2.59–2.98 Å, Te–Se 1.2 per nm² at 2.74 Å", "structure": {"cell_A": [[0.0, 11.649, 0.0], [-14.051, 0.0, 0.0], [0.0, 0.0, 60.48]], "symbols": "Pd Se Se Se Se Pd Pd Pd Pd Se Se Pd Pd Se Se Pd Pd Pd Pd Se Se Se Se Pd Pd Se Se Se Se Pd Pd Pd Pd Se Se Pd Pd Se Se Pd Pd Pd Pd Se Se Se Se Pd Pd Se Se Se Se Pd Pd Pd Pd Se Se Pd Pd Se Se Pd Pd Pd Pd Se Se Se Se Pd Pd Se Se Se Se Pd Pd Pd Pd Se Se Pd Pd Se Se Pd Pd Pd Pd Se Se Se Se Pd Pd Se Se Se Se Pd Pd Pd Pd Se Se Pd Pd Se Se Pd Pd Pd Pd Se Se Se Se Pd Pd Se Se Se Se Pd Pd Pd Pd Se Se Pd Pd Se Se Pd Pd Pd Pd Se Se Se Se Pd Pd Se Se Se Se Pd Pd Pd Pd Se Se Pd Pd Se Se Pd Pd Pd Pd Se Se Se Se Pd Pd Se Se Se Se Pd Pd Pd Pd Se Se Pd Pd Se Se Pd Pd Pd Pd Se Se Se Se Pd Te Te Te Te Te Te Te Te Te Te Te Te Te Te Te Te Te Te Te Te Te Te Te Te Te Te Te Te Te Te Te Te Te Te Te Te Te Te Te Te Te Te Te Te Te Te Te Te Te Te Te Te Te Te Te Te Te Te Te Te Te Te Te Te Te Te Te Te Te Te Te Te Te Te Te Te Te Te Te Te Te Te Te Te Te Te Te Te Te Te Te Te Te Te Te Te Te Te Te Te Te Te Te Te Te Te Te Te", "substrate_atoms": 192, "positions_from_the_learned_potential_A": [[-7.02, 2.46, 8.07], [-5.35, 4.37, 7.89], [-1.66, 4.37, 7.89], [-1.61, 9.22, 8.15], [-5.41, 9.21, 8.15], [-1.47, 6.81, 8.49], [-5.54, 6.81, 8.49], [-3.51, 10.69, 8.62], [-3.51, 2.9, 8.59], [-5.12, 1.09, 8.94], [-1.9, 1.09, 8.94], [-7.02, 4.52, 9.79], [-7.02, 9.86, 9.92], [-5.08, 7.1, 10.8], [-1.95, 7.1, 10.8], [-3.51, 9.01, 11.05], [-3.51, 5.29, 11.33], [-5.3, 1.3, 11.38], [-1.73, 1.3, 11.38], [-1.61, 3.76, 11.48], [-5.41, 3.76, 11.49], [-1.7, 10.52, 11.57], [-5.33, 10.52, 11.57], [-7.03, 7.31, 12.25], [-7.03, 4.31, 13.24], [-5.27, 1.12, 13.84], [-1.76, 1.12, 13.84], [-5.44, 7.89, 14.0], [-1.58, 7.89, 14.0], [-1.76, 10.33, 14.03], [-5.27, 10.33, 14.03], [-3.51, 6.35, 14.23], [-3.51, 2.7, 14.38], [-1.93, 4.54, 14.78], [-5.09, 4.54, 14.78], [-7.03, 1.66, 15.42], [-7.03, 7.48, 15.85], [-1.93, 10.37, 16.48], [-5.09, 10.37, 16.48], [-3.51, 8.52, 16.88], [-3.51, 0.53, 17.03], [-5.27, 4.51, 17.23], [-1.76, 4.51, 17.23], [-5.44, 2.06, 17.26], [-1.58, 2.06, 17.26], [-1.76, 6.95, 17.42], [-5.27, 6.95, 17.42], [-7.03, 10.14, 18.02], [-7.03, 1.51, 19.07], [-5.27, 4.7, 19.67], [-1.76, 4.7, 19.67], [-1.58, 9.59, 19.82], [-5.44, 9.59, 19.82], [-1.76, 7.14, 19.86], [-5.27, 7.14, 19.86], [-3.51, 11.12, 20.06], [-3.51, 3.13, 20.2], [-5.09, 1.28, 20.61], [-1.93, 1.28, 20.61], [-7.03, 4.16, 21.24], [-7.03, 9.99, 21.67], [-5.09, 7.1, 22.3], [-1.93, 7.1, 22.3], [-3.51, 8.95, 22.71], [-3.51, 5.3, 22.85], [-5.27, 1.31, 23.05], [-1.76, 1.31, 23.05], [-1.58, 3.76, 23.09], [-5.44, 3.76, 23.09], [-1.76, 10.52, 23.24], [-5.27, 10.52, 23.24], [-7.03, 7.34, 23.84], [-7.03, 4.29, 24.9], [-5.3, 1.12, 25.52], [-1.73, 1.09, 25.51], [-5.39, 7.86, 25.56], [-1.65, 7.85, 25.56], [-1.79, 10.3, 25.68], [-5.31, 10.31, 25.67], [-3.51, 6.27, 25.82], [-3.5, 2.63, 26.09], [-1.9, 4.51, 26.47], [-5.1, 4.49, 26.42], [-7.0, 1.71, 27.19], [-7.0, 7.36, 27.3], [-1.9, 10.36, 28.11], [-5.11, 10.39, 28.1], [-3.51, 8.58, 28.55], [-3.48, 0.63, 28.54], [-4.93, 4.5, 28.89], [-1.7, 4.57, 29.01], [-5.36, 2.09, 29.03], [-1.55, 2.08, 29.02], [-1.63, 7.12, 29.06], [-5.23, 6.92, 28.92], [-7.01, 10.16, 29.75], [-14.05, 2.46, 8.07], [-12.38, 4.37, 7.89], [-8.69, 4.37, 7.89], [-8.64, 9.22, 8.15], [-12.44, 9.21, 8.15], [-8.5, 6.81, 8.49], [-12.57, 6.81, 8.49], [-10.54, 10.69, 8.62], [-10.53, 2.9, 8.59], [-12.14, 1.09, 8.94], [-8.92, 1.09, 8.94], [-14.05, 4.52, 9.79], [-14.05, 9.86, 9.92], [-12.1, 7.1, 10.8], [-8.97, 7.1, 10.8], [-10.54, 9.01, 11.05], [-10.54, 5.29, 11.33], [-12.32, 1.3, 11.38], [-8.75, 1.3, 11.38], [-8.63, 3.76, 11.48], [-12.44, 3.76, 11.49], [-8.73, 10.52, 11.57], [-12.35, 10.52, 11.57], [-0.0, 7.31, 12.25], [0.0, 4.31, 13.24], [-12.29, 1.12, 13.84], [-8.78, 1.12, 13.84], [-12.47, 7.89, 14.0], [-8.61, 7.89, 14.0], [-8.78, 10.33, 14.03], [-12.29, 10.33, 14.03], [-10.54, 6.35, 14.23], [-10.54, 2.7, 14.38], [-8.96, 4.54, 14.78], [-12.12, 4.54, 14.78], [0.0, 1.66, 15.42], [0.0, 7.48, 15.85], [-8.96, 10.37, 16.48], [-12.12, 10.37, 16.48], [-10.54, 8.52, 16.88], [-10.54, 0.53, 17.03], [-12.29, 4.51, 17.23], [-8.78, 4.51, 17.23], [-12.47, 2.06, 17.26], [-8.61, 2.06, 17.26], [-8.78, 6.95, 17.42], [-12.29, 6.95, 17.42], [0.0, 10.14, 18.02], [0.0, 1.51, 19.07], [-12.29, 4.7, 19.67], [-8.78, 4.7, 19.67], [-8.61, 9.59, 19.82], [-12.47, 9.59, 19.82], [-8.78, 7.14, 19.86], [-12.29, 7.14, 19.86], [-10.54, 11.12, 20.06], [-10.54, 3.13, 20.2], [-12.12, 1.28, 20.61], [-8.96, 1.28, 20.61], [0.0, 4.16, 21.24], [0.0, 9.99, 21.67], [-12.12, 7.1, 22.3], [-8.96, 7.1, 22.3], [-10.54, 8.95, 22.71], [-10.54, 5.3, 22.85], [-12.29, 1.31, 23.05], [-8.78, 1.31, 23.05], [-8.61, 3.76, 23.09], [-12.47, 3.76, 23.09], [-8.78, 10.52, 23.24], [-12.29, 10.52, 23.24], [0.0, 7.34, 23.84], [-14.05, 4.3, 24.89], [-12.31, 1.1, 25.5], [-8.7, 1.13, 25.52], [-12.38, 7.86, 25.55], [-8.63, 7.88, 25.59], [-8.72, 10.33, 25.66], [-12.24, 10.3, 25.67], [-10.5, 6.3, 25.83], [-10.52, 2.63, 26.06], [-8.94, 4.49, 26.46], [-12.09, 4.51, 26.41], [-14.05, 1.68, 27.12], [-14.03, 7.3, 27.25], [-8.9, 10.47, 28.08], [-12.07, 10.4, 28.09], [-10.45, 8.64, 28.56], [-10.53, 0.71, 28.46], [-12.48, 4.61, 28.83], [-8.96, 4.51, 28.95], [-12.46, 2.16, 28.92], [-8.63, 2.11, 29.01], [-8.72, 6.97, 28.97], [-12.34, 7.13, 28.99], [-13.99, 9.1, 29.19], [-2.32, 8.47, 52.59], [-0.63, 6.49, 51.67], [-2.42, 4.59, 50.56], [-0.07, 8.49, 48.73], [-2.93, 6.57, 47.72], [-0.05, 4.63, 46.69], [-2.38, 8.51, 44.89], [-0.59, 6.57, 43.85], [-2.39, 4.63, 42.82], [-0.04, 8.51, 41.02], [-2.93, 6.57, 39.98], [-0.05, 4.63, 38.95], [-2.38, 8.51, 37.14], [-0.59, 6.57, 36.11], [-2.39, 4.64, 35.05], [-13.74, 8.43, 33.38], [-2.81, 6.82, 32.37], [-13.67, 4.89, 31.15], [-2.32, 2.64, 52.59], [-0.63, 0.67, 51.67], [-2.42, 10.41, 50.56], [-0.07, 2.67, 48.73], [-2.93, 0.74, 47.72], [-0.05, 10.46, 46.69], [-2.38, 2.69, 44.89], [-0.59, 0.74, 43.85], [-2.39, 10.46, 42.82], [-0.04, 2.69, 41.02], [-2.93, 0.74, 39.98], [-0.05, 10.46, 38.95], [-2.38, 2.69, 37.14], [-0.59, 0.74, 36.11], [-2.41, 10.48, 35.07], [-13.85, 2.74, 33.03], [-2.89, 0.91, 32.46], [-0.04, 10.44, 31.45], [-7.0, 8.47, 52.59], [-5.31, 6.49, 51.67], [-7.1, 4.59, 50.56], [-4.75, 8.49, 48.73], [-7.62, 6.57, 47.72], [-4.74, 4.63, 46.69], [-7.06, 8.51, 44.89], [-5.27, 6.57, 43.85], [-7.08, 4.63, 42.82], [-4.72, 8.51, 41.02], [-7.62, 6.57, 39.98], [-4.74, 4.63, 38.95], [-7.06, 8.51, 37.14], [-5.27, 6.57, 36.11], [-7.09, 4.66, 35.07], [-4.84, 8.56, 33.31], [-6.96, 7.7, 30.9], [-3.52, 4.39, 31.04], [-7.0, 2.64, 52.59], [-5.31, 0.67, 51.67], [-7.1, 10.41, 50.56], [-4.75, 2.67, 48.73], [-7.62, 0.74, 47.72], [-4.74, 10.46, 46.69], [-7.06, 2.69, 44.89], [-5.27, 0.74, 43.85], [-7.08, 10.46, 42.82], [-4.72, 2.69, 41.02], [-7.62, 0.74, 39.98], [-4.74, 10.46, 38.95], [-7.06, 2.69, 37.14], [-5.27, 0.74, 36.11], [-7.12, 10.46, 35.02], [-4.74, 2.78, 33.4], [-7.29, 0.97, 32.37], [-4.66, 10.61, 31.33], [-11.69, 8.47, 52.59], [-9.99, 6.49, 51.67], [-11.79, 4.59, 50.56], [-9.43, 8.49, 48.73], [-12.3, 6.57, 47.72], [-9.42, 4.63, 46.69], [-11.74, 8.51, 44.89], [-9.96, 6.57, 43.85], [-11.76, 4.63, 42.82], [-9.4, 8.51, 41.02], [-12.3, 6.57, 39.98], [-9.42, 4.63, 38.95], [-11.74, 8.51, 37.14], [-9.96, 6.57, 36.11], [-11.74, 4.64, 35.04], [-9.02, 8.53, 33.18], [-11.63, 6.68, 32.37], [-9.05, 4.86, 31.55], [-11.69, 2.64, 52.59], [-9.99, 0.67, 51.67], [-11.79, 10.41, 50.56], [-9.43, 2.67, 48.73], [-12.3, 0.74, 47.72], [-9.42, 10.46, 46.69], [-11.74, 2.69, 44.89], [-9.96, 0.74, 43.85], [-11.76, 10.46, 42.82], [-9.4, 2.69, 41.02], [-12.3, 0.74, 39.98], [-9.42, 10.46, 38.95], [-11.74, 2.69, 37.14], [-9.96, 0.74, 36.11], [-11.76, 10.47, 35.06], [-9.39, 2.67, 33.26], [-12.09, 0.73, 32.19], [-9.11, 10.65, 31.34]], "relaxed_positions_A": [[-7.02, 2.46, 8.07], [-5.35, 4.37, 7.89], [-1.66, 4.37, 7.89], [-1.61, 9.22, 8.15], [-5.41, 9.21, 8.15], [-1.47, 6.81, 8.49], [-5.54, 6.81, 8.49], [-3.51, 10.69, 8.62], [-3.51, 2.9, 8.59], [-5.12, 1.09, 8.94], [-1.9, 1.09, 8.94], [-7.02, 4.52, 9.79], [-7.02, 9.86, 9.92], [-5.08, 7.1, 10.8], [-1.95, 7.1, 10.8], [-3.51, 9.01, 11.05], [-3.51, 5.29, 11.33], [-5.3, 1.3, 11.38], [-1.73, 1.3, 11.38], [-1.61, 3.76, 11.48], [-5.41, 3.76, 11.49], [-1.7, 10.52, 11.57], [-5.33, 10.52, 11.57], [-7.03, 7.31, 12.25], [-7.03, 4.31, 13.24], [-5.27, 1.12, 13.84], [-1.76, 1.12, 13.84], [-5.44, 7.89, 14.0], [-1.58, 7.89, 14.0], [-1.76, 10.33, 14.03], [-5.27, 10.33, 14.03], [-3.51, 6.35, 14.23], [-3.51, 2.7, 14.38], [-1.93, 4.54, 14.78], [-5.09, 4.54, 14.78], [-7.03, 1.66, 15.42], [-7.03, 7.48, 15.85], [-1.93, 10.37, 16.48], [-5.09, 10.37, 16.48], [-3.51, 8.52, 16.88], [-3.51, 0.53, 17.03], [-5.27, 4.51, 17.23], [-1.76, 4.51, 17.23], [-5.44, 2.06, 17.26], [-1.58, 2.06, 17.26], [-1.76, 6.95, 17.42], [-5.27, 6.95, 17.42], [-7.03, 10.14, 18.02], [-7.03, 1.51, 19.07], [-5.27, 4.7, 19.67], [-1.76, 4.7, 19.67], [-1.58, 9.59, 19.82], [-5.44, 9.59, 19.82], [-1.76, 7.14, 19.86], [-5.27, 7.14, 19.86], [-3.51, 11.12, 20.06], [-3.51, 3.13, 20.2], [-5.09, 1.28, 20.61], [-1.93, 1.28, 20.61], [-7.03, 4.16, 21.24], [-7.03, 9.99, 21.67], [-5.09, 7.1, 22.3], [-1.93, 7.1, 22.3], [-3.51, 8.95, 22.71], [-3.51, 5.3, 22.85], [-5.27, 1.31, 23.05], [-1.76, 1.31, 23.05], [-1.58, 3.76, 23.09], [-5.44, 3.76, 23.09], [-1.76, 10.52, 23.24], [-5.27, 10.52, 23.24], [-7.03, 7.34, 23.84], [-7.04, 4.3, 24.91], [-5.32, 1.12, 25.53], [-1.75, 1.09, 25.52], [-5.4, 7.87, 25.58], [-1.63, 7.84, 25.59], [-1.76, 10.29, 25.68], [-5.33, 10.32, 25.66], [-3.52, 6.29, 25.86], [-3.52, 2.63, 26.12], [-1.93, 4.52, 26.46], [-5.11, 4.49, 26.43], [-7.02, 1.74, 27.2], [-7.0, 7.39, 27.33], [-1.92, 10.33, 28.12], [-5.12, 10.33, 28.09], [-3.51, 8.54, 28.57], [-3.51, 0.58, 28.56], [-4.99, 4.48, 28.9], [-1.9, 4.54, 28.96], [-5.39, 2.07, 29.05], [-1.61, 2.08, 29.0], [-1.65, 7.04, 29.08], [-5.25, 6.9, 28.94], [-7.06, 10.11, 29.73], [-14.05, 2.46, 8.07], [-12.38, 4.37, 7.89], [-8.69, 4.37, 7.89], [-8.64, 9.22, 8.15], [-12.44, 9.21, 8.15], [-8.5, 6.81, 8.49], [-12.57, 6.81, 8.49], [-10.54, 10.69, 8.62], [-10.53, 2.9, 8.59], [-12.14, 1.09, 8.94], [-8.92, 1.09, 8.94], [-14.05, 4.52, 9.79], [-14.05, 9.86, 9.92], [-12.1, 7.1, 10.8], [-8.97, 7.1, 10.8], [-10.54, 9.01, 11.05], [-10.54, 5.29, 11.33], [-12.32, 1.3, 11.38], [-8.75, 1.3, 11.38], [-8.63, 3.76, 11.48], [-12.44, 3.76, 11.49], [-8.73, 10.52, 11.57], [-12.35, 10.52, 11.57], [-0.0, 7.31, 12.25], [0.0, 4.31, 13.24], [-12.29, 1.12, 13.84], [-8.78, 1.12, 13.84], [-12.47, 7.89, 14.0], [-8.61, 7.89, 14.0], [-8.78, 10.33, 14.03], [-12.29, 10.33, 14.03], [-10.54, 6.35, 14.23], [-10.54, 2.7, 14.38], [-8.96, 4.54, 14.78], [-12.12, 4.54, 14.78], [0.0, 1.66, 15.42], [0.0, 7.48, 15.85], [-8.96, 10.37, 16.48], [-12.12, 10.37, 16.48], [-10.54, 8.52, 16.88], [-10.54, 0.53, 17.03], [-12.29, 4.51, 17.23], [-8.78, 4.51, 17.23], [-12.47, 2.06, 17.26], [-8.61, 2.06, 17.26], [-8.78, 6.95, 17.42], [-12.29, 6.95, 17.42], [0.0, 10.14, 18.02], [0.0, 1.51, 19.07], [-12.29, 4.7, 19.67], [-8.78, 4.7, 19.67], [-8.61, 9.59, 19.82], [-12.47, 9.59, 19.82], [-8.78, 7.14, 19.86], [-12.29, 7.14, 19.86], [-10.54, 11.12, 20.06], [-10.54, 3.13, 20.2], [-12.12, 1.28, 20.61], [-8.96, 1.28, 20.61], [0.0, 4.16, 21.24], [0.0, 9.99, 21.67], [-12.12, 7.1, 22.3], [-8.96, 7.1, 22.3], [-10.54, 8.95, 22.71], [-10.54, 5.3, 22.85], [-12.29, 1.31, 23.05], [-8.78, 1.31, 23.05], [-8.61, 3.76, 23.09], [-12.47, 3.76, 23.09], [-8.78, 10.52, 23.24], [-12.29, 10.52, 23.24], [0.0, 7.34, 23.84], [-14.05, 4.32, 24.92], [-12.32, 1.13, 25.52], [-8.73, 1.16, 25.51], [-12.4, 7.88, 25.58], [-8.63, 7.91, 25.6], [-8.71, 10.37, 25.66], [-12.26, 10.33, 25.67], [-10.51, 6.33, 25.88], [-10.53, 2.67, 26.1], [-8.94, 4.53, 26.49], [-12.1, 4.55, 26.46], [-14.08, 1.71, 27.13], [-14.02, 7.31, 27.32], [-8.94, 10.52, 28.07], [-12.08, 10.4, 28.09], [-10.44, 8.67, 28.59], [-10.57, 0.73, 28.49], [-12.39, 4.61, 28.9], [-8.96, 4.53, 28.99], [-12.5, 2.17, 28.95], [-8.66, 2.13, 29.04], [-8.71, 7.0, 29.03], [-12.31, 7.14, 29.05], [-14.01, 9.12, 29.24], [-2.23, 8.47, 52.6], [-0.53, 6.5, 51.68], [-2.33, 4.59, 50.57], [0.03, 8.49, 48.74], [-2.84, 6.57, 47.74], [0.04, 4.63, 46.7], [-2.28, 8.52, 44.9], [-0.5, 6.57, 43.86], [-2.3, 4.63, 42.83], [0.06, 8.52, 41.03], [-2.84, 6.57, 39.99], [0.04, 4.63, 38.96], [-2.28, 8.52, 37.16], [-0.5, 6.57, 36.12], [-2.3, 4.65, 35.08], [-13.79, 8.45, 33.41], [-2.75, 6.83, 32.39], [-13.61, 4.86, 31.23], [-2.23, 2.64, 52.6], [-0.53, 0.67, 51.68], [-2.33, 10.41, 50.57], [0.03, 2.67, 48.74], [-2.84, 0.74, 47.74], [0.04, 10.46, 46.7], [-2.28, 2.69, 44.9], [-0.5, 0.74, 43.86], [-2.3, 10.46, 42.83], [0.06, 2.69, 41.03], [-2.84, 0.74, 39.99], [0.04, 10.46, 38.96], [-2.28, 2.69, 37.16], [-0.5, 0.74, 36.12], [-2.33, 10.49, 35.1], [-13.78, 2.74, 33.14], [-2.79, 0.84, 32.46], [-0.05, 10.48, 31.46], [-6.91, 8.47, 52.6], [-5.22, 6.5, 51.68], [-7.01, 4.59, 50.57], [-4.66, 8.49, 48.74], [-7.52, 6.57, 47.74], [-4.64, 4.63, 46.7], [-6.97, 8.52, 44.9], [-5.18, 6.57, 43.86], [-6.98, 4.63, 42.83], [-4.63, 8.52, 41.03], [-7.52, 6.57, 39.99], [-4.64, 4.63, 38.96], [-6.97, 8.52, 37.16], [-5.18, 6.57, 36.12], [-7.01, 4.66, 35.11], [-4.74, 8.57, 33.34], [-6.91, 7.72, 30.97], [-3.66, 4.44, 31.11], [-6.91, 2.64, 52.6], [-5.22, 0.67, 51.68], [-7.01, 10.41, 50.57], [-4.66, 2.67, 48.74], [-7.52, 0.74, 47.74], [-4.64, 10.46, 46.7], [-6.97, 2.69, 44.9], [-5.18, 0.74, 43.86], [-6.98, 10.46, 42.83], [-4.63, 2.69, 41.03], [-7.52, 0.74, 39.99], [-4.64, 10.46, 38.96], [-6.97, 2.69, 37.16], [-5.18, 0.74, 36.12], [-7.04, 10.46, 35.03], [-4.64, 2.68, 33.43], [-7.31, 0.95, 32.42], [-4.6, 10.6, 31.33], [-11.6, 8.47, 52.6], [-9.9, 6.5, 51.68], [-11.7, 4.59, 50.57], [-9.34, 8.49, 48.74], [-12.21, 6.57, 47.74], [-9.33, 4.63, 46.7], [-11.65, 8.52, 44.9], [-9.86, 6.57, 43.86], [-11.67, 4.63, 42.83], [-9.31, 8.52, 41.03], [-12.21, 6.57, 39.99], [-9.33, 4.63, 38.96], [-11.65, 8.52, 37.16], [-9.86, 6.57, 36.12], [-11.67, 4.65, 35.07], [-9.02, 8.53, 33.21], [-11.71, 6.73, 32.41], [-9.05, 4.84, 31.57], [-11.6, 2.64, 52.6], [-9.9, 0.67, 51.68], [-11.7, 10.41, 50.57], [-9.34, 2.67, 48.74], [-12.21, 0.74, 47.74], [-9.33, 10.46, 46.7], [-11.65, 2.69, 44.9], [-9.86, 0.74, 43.86], [-11.67, 10.46, 42.83], [-9.31, 2.69, 41.03], [-12.21, 0.74, 39.99], [-9.33, 10.46, 38.96], [-11.65, 2.69, 37.16], [-9.86, 0.74, 36.12], [-11.7, 10.48, 35.1], [-9.38, 2.67, 33.28], [-12.07, 0.75, 32.2], [-9.07, 10.59, 31.33]], "largest_force_eV_per_A": 0.034}, "notes_on_the_results": {"warnings": ["The joined cell has rearranged, moving an atom of Te in Te by 1.8 Å, and another search could end elsewhere."]}, "run_times": ["structure search with the learned potential PET-MAD and D3 (300 atoms): 858 s on 16 vCPUs (AMD EPYC).", "r²SCAN+rVV10 potentials and edges of a bulk crystal in our DFT code, 2 runs (3 to 48 atoms): 4 to 15 s each on 16 vCPUs (AMD EPYC).", "HSE06 band edges of a bulk crystal in our DFT code (48 atoms): 32 s on 60 vCPUs (AMD EPYC).", "HSE06 band edges of a bulk crystal in our DFT code (3 atoms): 7 s on 16 vCPUs (AMD EPYC).", "r²SCAN+rVV10 relaxation of a slab in our DFT code, 2 runs (300 atoms): 923 to 1,520 s each on 60 vCPUs (AMD EPYC).", "r²SCAN+rVV10 single point of a slab in our DFT code, 2 runs (300 atoms): 380 to 446 s each on 60 vCPUs (AMD EPYC).", "r²SCAN+rVV10 relaxation of a slab in our DFT code, 3 runs (108 to 192 atoms): 365 to 2,341 s each on 16 vCPUs (AMD EPYC, Intel Xeon).", "r²SCAN+rVV10 single point of a slab in our DFT code, 3 runs (108 to 192 atoms): 176 to 658 s each on 16 vCPUs (AMD EPYC, Intel Xeon).", "r²SCAN+rVV10 relaxation of a slab in our DFT code, with no result as it stopped with an error, 4 runs: 368 to 435 s each on 16 vCPUs (AMD EPYC).", "r²SCAN+rVV10 single point of a slab in our DFT code, with no result as it stopped with an error, 4 runs: 336 to 717 s each on 16 vCPUs (AMD EPYC)."]}